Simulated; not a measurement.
{"material": "Pm-3m TiRe(110) on Pnma Ca₂Ge(100)", "family": "metals on semiconductors and insulators", "design": {"substrate": "Ca2Ge", "film": "TiRe", "fit": 1}, "method": "One abrupt interface between two stoichiometric slabs in vacuum, at 0 K, with the film strained to the substrate. Indices are on the axes of each space group's standard setting. Each crystal was relaxed beforehand in r²SCAN+rVV10 in VASP. The learned potential PET-MAD ranked its faces and endings, and with D3 chose the arrangement, and but for magnetic metals and some other magnets set the film's thinning and inner displacements and each slab's far face, which DFT holds as they are. r²SCAN+rVV10 in our DFT code (PAW, 480 eV, dipole correction) relaxed up to 6 Å on each side of the interface, and the same atoms of each slab alone, for up to three pairs of endings. The values are those of the pair with the highest work of separation less the cost of its two cuts, which is the potential's less what the bare slabs gain in DFT. Band edges are those of the unstrained bulk crystals in HSE06, plus any spin–orbit shift from r²SCAN in VASP, lined up by the atoms' potentials in each slab's middle, and followed to the interface along any field there.", "check_against_measurements": {"summary": "The barriers were compared with published measurements on 249 pairs, whatever face was measured and with a pair's two barriers related by its measured gap, and were 0.45 eV off for electrons and 0.53 for holes (root mean square), with the largest misses on wide gaps. Their differences between two substrates under one metal beat predicting none, though for electrons only narrowly without the gaps of over 5 eV, but those between two metals on one substrate didn't: they were 0.44 eV off against 0.38, though 70% of those measured at 0.2 eV or more had the right sign. The works were compared with those of 62 pairs, mostly from liquid drops on ceramics or glass and then raised by 28% (the median by which the solid metals' calculated surface energies exceed their liquids' measured surface tensions), and were 0.76 J/m² too high on average, most of all on nitrides, SiC and diamond, and their differences were worse than predicting none (1.04 against 0.54 J/m²). The dipole is unchecked. Where two metals' barriers were calculated to differ by 0.65 eV or more, the measured difference was typically a third of that, so a ranking of metals is the calculation's, and may not hold in real contacts. The 25 electron barriers that were calculated at 0.6 eV or less, with 1.5 eV or more for holes, were 0.5 eV too low on average. About a fifth of the library was added after this comparison: most of its magnets, ordered alloys and semimetals, every crystal of over 24 atoms, and those with Pr, Nd or a noble gas. Eleven electron barriers with those metals, seven of them Cr's, were then 0.77 eV off, or 0.43 without Cr on BN, which was 2.2 eV too low. Three more were stopped unfinished.", "properties": {"electron barrier": {"bar": "missed, with an error in a change of substrate of 0.63 eV, against a bar of 0.40 and 1.31 for predicting no change", "least_change_taken_as_resolved": "0.65 eV"}, "hole barrier": {"bar": "missed, with an error in a change of substrate of 0.80 eV, against a bar of 0.40 and 1.71 for predicting no change", "least_change_taken_as_resolved": "0.8 eV"}}, "failed": {"a barrier's change between two metals on one substrate": "an error of 0.44 eV, against a bar of 0.40 and 0.38 for predicting no change", "work of separation": "an error in a change of 1.04 J/m², against a bar of 0.45 and 0.54 for predicting no change"}}, "known_limit": "Against measurements of liquid metals on crystals with a gap, this method's works of separation did worse than predicting no change. They are those of ideal, clean faces, and can be many times the measured ones, above all on diamond, SiC and nitrides.", "warnings": ["Nothing tests how far the two crystals would react in time, or whether this interface could be grown. Other faces, endings or oxygen contents can give very different values."], "caution": "Some of these results are doubtful; see the notes after them.", "substrate": {"formula": "Ca2Ge", "space_group": "Pnma", "lattice_lengths_A": [7.615, 4.823, 8.999], "face": "(100)", "cells_in_the_ending": 1, "outer_planes_before_relaxing": "Ca, Ca at 1.0 Å, Ge₂ at 1.8 Å, Ca at 2.5 Å (the cut goes through a plane of Ca₂, and leaves it partly filled, with Ca)", "on_the_relaxed_bare_face": "each element's outermost atom lies at a depth of 0.0 Å for Ca and 1.1 Å for Ge", "hse06_gap_eV": 0.69, "r2scan_rvv10_gap_without_spin_orbit_coupling_eV": 0.56, "spin_orbit_coupling_included": true, "bare_ionisation_energy_eV": 2.42, "bare_electron_affinity_eV": 1.73}, "film": {"formula": "TiRe", "space_group": "Pm-3m", "lattice_lengths_A": [3.097, 3.097, 3.097], "face": "(110)", "cells_in_the_ending": 1, "outer_planes_before_relaxing": "TiRe, TiRe at 2.2 Å", "on_the_relaxed_bare_face": "each element's outermost atom lies at a depth of 0.0 Å for Re and 0.1 Å for Ti", "note": "The lattice lengths are the unstrained crystal's, and the bare levels the strained film's.", "bare_work_function_eV": 4.72}, "fit": "6 cells of TiRe(110) on 2 of Ca₂Ge(100), with [1-10] along [001], in 86.8 Å² and 144 atoms; the film is strained by +3.8% and +2.7% in the plane and −3.2% along its normal", "values": {"electron_barrier_eV": 0.2, "hole_barrier_eV": 0.5, "work_of_separation_J_per_m2": 1.81, "shortest_distance_across_A": 2.57, "interface_dipole_eV": 2.79}, "standard_errors": {}, "definitions": {"electron_barrier_eV": "The substrate's conduction edge less the Fermi level.", "hole_barrier_eV": "The Fermi level less the substrate's valence edge.", "work_of_separation_J_per_m2": "The energy to part the interface into two relaxed slabs, with the film still strained.", "shortest_distance_across_A": "The shortest distance between an atom of the substrate and one of the film.", "interface_dipole_eV": "How far joining raises the film's levels against the substrate's, from where a common vacuum level puts them."}, "search": ["the learned potential PET-MAD, with D3's dispersion, relaxed 32 placings, and has a work of separation of 2.21 J/m² for this one", "Ca₂Ge ends, before relaxing and in one cell of its face, in Ca, Ca at 1.0 Å, Ge₂ at 1.8 Å, Ca at 2.5 Å (the cut goes through a plane of Ca₂, and leaves it partly filled, with Ca)", "TiRe ends, before relaxing and in one cell of its face, in TiRe, TiRe at 2.2 Å"], "other_endings": [], "bonding": "shortest distance across 2.57 Å (Ti–Ge, the film's atom first); contacts within 1.17 times their covalent radii and 0.7 Å of both atoms' shortest: Ti–Ge 6.9 per nm² at 2.57–2.72 Å, Re–Ge 3.5 per nm² at 2.63–2.84 Å, Re–Ca 8.1 per nm² at 2.90–3.12 Å, Ti–Ca 6.9 per nm² at 3.32–3.55 Å", "structure": {"cell_A": [[0.0, 8.999, 0.0], [-9.646, 0.0, 0.0], [0.0, 0.0, 48.0]], "symbols": "Ca Ca Ge Ge Ca Ca Ca Ca Ge Ge Ca Ca Ca Ca Ge Ge Ca Ca Ca Ca Ge Ge Ca Ca Ca Ca Ge Ge Ca Ca Ca Ca Ge Ge Ca Ca Ca Ca Ge Ge Ca Ca Ca Ca Ge Ge Ca Ca Ca Ca Ge Ge Ca Ca Ca Ca Ge Ge Ca Ca Ca Ca Ge Ge Ca Ca Ca Ca Ge Ge Ca Ca Ti Re Ti Re Ti Re Ti Re Ti Re Ti Re Ti Re Ti Re Ti Re Ti Re Ti Re Ti Re Ti Re Ti Re Ti Re Ti Re Ti Re Ti Re Ti Re Ti Re Ti Re Ti Re Ti Re Ti Re Ti Re Ti Re Ti Re Ti Re Ti Re Ti Re Ti Re Ti Re Ti Re Ti Re Ti Re Ti Re", "substrate_atoms": 72, "positions_from_the_learned_potential_A": [[-3.62, 7.31, 6.69], [-3.62, 3.65, 7.16], [-1.21, 5.56, 7.78], [-3.62, 0.96, 8.26], [-1.2, 8.48, 8.88], [-1.2, 2.9, 9.77], [-3.62, 6.12, 10.14], [-3.62, 0.69, 11.22], [-1.21, 8.07, 11.88], [-3.62, 3.57, 11.93], [-1.21, 5.19, 12.63], [-1.21, 1.6, 13.67], [-3.62, 7.39, 13.95], [-3.62, 3.81, 14.98], [-1.21, 5.43, 15.68], [-3.62, 0.93, 15.74], [-1.21, 8.31, 16.44], [-1.21, 2.89, 17.47], [-3.62, 6.1, 17.76], [-3.62, 0.69, 18.79], [-1.21, 8.07, 19.49], [-3.62, 3.57, 19.55], [-1.21, 5.19, 20.25], [-1.21, 1.6, 21.28], [-3.62, 7.39, 21.56], [-3.62, 3.81, 22.6], [-1.21, 5.43, 23.3], [-3.62, 0.82, 23.61], [-0.99, 8.29, 24.37], [-1.45, 2.78, 24.85], [-3.62, 5.98, 25.04], [-3.62, 0.71, 26.85], [-1.77, 8.76, 28.83], [-3.61, 3.7, 27.04], [-1.71, 5.89, 28.08], [-0.69, 2.48, 28.28], [-8.44, 7.31, 6.69], [-8.44, 3.65, 7.16], [-6.03, 5.56, 7.78], [-8.44, 0.96, 8.26], [-6.03, 8.48, 8.88], [-6.03, 2.9, 9.77], [-8.44, 6.12, 10.14], [-8.44, 0.69, 11.22], [-6.03, 8.07, 11.88], [-8.44, 3.57, 11.93], [-6.03, 5.19, 12.63], [-6.03, 1.6, 13.67], [-8.44, 7.39, 13.95], [-8.44, 3.81, 14.98], [-6.03, 5.43, 15.68], [-8.44, 0.93, 15.74], [-6.03, 8.31, 16.44], [-6.03, 2.89, 17.47], [-8.44, 6.1, 17.76], [-8.44, 0.69, 18.79], [-6.03, 8.07, 19.49], [-8.44, 3.57, 19.55], [-6.03, 5.19, 20.25], [-6.03, 1.6, 21.28], [-8.44, 7.39, 21.56], [-8.44, 3.81, 22.6], [-6.03, 5.43, 23.3], [-8.44, 1.08, 23.58], [-6.25, 8.29, 24.38], [-5.79, 2.79, 24.85], [-8.47, 5.39, 25.57], [-8.45, 8.18, 28.12], [-5.48, 8.74, 28.82], [-8.44, 4.91, 28.69], [-5.54, 5.87, 28.07], [-6.56, 2.47, 28.29], [-3.62, 6.91, 41.31], [-5.23, 4.66, 41.23], [-3.62, 4.66, 39.21], [-5.23, 6.91, 39.26], [-3.62, 6.91, 37.11], [-5.23, 4.66, 37.1], [-3.62, 4.65, 34.99], [-5.23, 6.91, 35.0], [-3.62, 6.9, 32.89], [-5.2, 4.65, 32.85], [-3.62, 4.68, 30.72], [-5.22, 6.91, 30.78], [-3.62, 2.41, 41.31], [-5.23, 0.16, 41.23], [-3.62, 0.16, 39.21], [-5.23, 2.41, 39.26], [-3.62, 2.41, 37.11], [-5.23, 0.16, 37.1], [-3.62, 0.17, 34.99], [-5.23, 2.41, 35.0], [-3.62, 2.39, 32.86], [-5.23, 0.15, 32.87], [-3.62, 0.08, 30.71], [-5.11, 2.37, 30.79], [-6.83, 6.91, 41.31], [-8.44, 4.66, 41.23], [-6.83, 4.66, 39.21], [-8.44, 6.91, 39.26], [-6.84, 6.91, 37.11], [-8.44, 4.66, 37.1], [-6.83, 4.66, 35.0], [-8.44, 6.91, 35.01], [-6.83, 6.91, 32.9], [-8.44, 4.67, 32.88], [-6.81, 4.67, 30.81], [-8.44, 6.86, 30.79], [-6.83, 2.41, 41.31], [-8.44, 0.16, 41.23], [-6.83, 0.16, 39.21], [-8.44, 2.41, 39.26], [-6.84, 2.41, 37.11], [-8.44, 0.16, 37.1], [-6.83, 0.17, 35.01], [-8.44, 2.42, 34.99], [-6.83, 2.43, 32.87], [-8.44, 0.17, 32.93], [-6.92, 0.18, 30.86], [-8.44, 2.44, 30.74], [-0.4, 6.91, 41.31], [-2.01, 4.66, 41.23], [-0.4, 4.66, 39.21], [-2.01, 6.91, 39.26], [-0.41, 6.91, 37.11], [-2.01, 4.66, 37.1], [-0.41, 4.66, 35.0], [-2.02, 6.91, 35.0], [-0.41, 6.91, 32.9], [-2.04, 4.65, 32.85], [-0.44, 4.67, 30.81], [-2.02, 6.91, 30.79], [-0.4, 2.41, 41.31], [-2.01, 0.16, 41.23], [-0.4, 0.16, 39.21], [-2.01, 2.41, 39.26], [-0.41, 2.41, 37.11], [-2.01, 0.16, 37.1], [-0.41, 0.17, 35.01], [-2.01, 2.41, 35.0], [-0.41, 2.43, 32.87], [-2.01, 0.15, 32.87], [-0.32, 0.18, 30.86], [-2.13, 2.36, 30.79]], "relaxed_positions_A": [[-3.62, 7.31, 6.69], [-3.62, 3.65, 7.16], [-1.21, 5.56, 7.78], [-3.62, 0.96, 8.26], [-1.2, 8.48, 8.88], [-1.2, 2.9, 9.77], [-3.62, 6.12, 10.14], [-3.62, 0.69, 11.22], [-1.21, 8.07, 11.88], [-3.62, 3.57, 11.93], [-1.21, 5.19, 12.63], [-1.21, 1.6, 13.67], [-3.62, 7.39, 13.95], [-3.62, 3.81, 14.98], [-1.21, 5.43, 15.68], [-3.62, 0.93, 15.74], [-1.21, 8.31, 16.44], [-1.21, 2.89, 17.47], [-3.62, 6.1, 17.76], [-3.62, 0.69, 18.79], [-1.21, 8.07, 19.49], [-3.62, 3.57, 19.55], [-1.21, 5.19, 20.25], [-1.21, 1.6, 21.28], [-3.62, 7.39, 21.56], [-3.62, 3.81, 22.6], [-1.21, 5.43, 23.3], [-3.62, 0.77, 23.58], [-0.92, 8.27, 24.36], [-1.44, 2.8, 24.87], [-3.62, 6.09, 25.02], [-3.62, 0.73, 26.87], [-1.82, 8.76, 28.94], [-3.62, 3.73, 26.79], [-1.73, 5.87, 28.1], [-0.72, 2.53, 28.38], [-8.44, 7.31, 6.69], [-8.44, 3.65, 7.16], [-6.03, 5.56, 7.78], [-8.44, 0.96, 8.26], [-6.03, 8.48, 8.88], [-6.03, 2.9, 9.77], [-8.44, 6.12, 10.14], [-8.44, 0.69, 11.22], [-6.03, 8.07, 11.88], [-8.44, 3.57, 11.93], [-6.03, 5.19, 12.63], [-6.03, 1.6, 13.67], [-8.44, 7.39, 13.95], [-8.44, 3.81, 14.98], [-6.03, 5.43, 15.68], [-8.44, 0.93, 15.74], [-6.03, 8.31, 16.44], [-6.03, 2.89, 17.47], [-8.44, 6.1, 17.76], [-8.44, 0.69, 18.79], [-6.03, 8.07, 19.49], [-8.44, 3.57, 19.55], [-6.03, 5.19, 20.25], [-6.03, 1.6, 21.28], [-8.44, 7.39, 21.56], [-8.44, 3.81, 22.6], [-6.03, 5.43, 23.3], [-8.44, 1.01, 23.26], [-6.32, 8.28, 24.37], [-5.8, 2.8, 24.87], [-8.45, 5.4, 25.67], [-8.45, 8.21, 28.15], [-5.42, 8.74, 28.93], [-8.44, 4.95, 28.78], [-5.51, 5.86, 28.1], [-6.52, 2.52, 28.38], [-3.62, 6.93, 41.41], [-5.23, 4.68, 41.33], [-3.62, 4.68, 39.31], [-5.22, 6.93, 39.37], [-3.62, 6.93, 37.21], [-5.23, 4.68, 37.2], [-3.62, 4.68, 35.09], [-5.23, 6.93, 35.09], [-3.62, 6.92, 32.97], [-5.21, 4.68, 32.96], [-3.62, 4.66, 30.85], [-5.12, 6.93, 30.81], [-3.62, 2.43, 41.41], [-5.23, 0.18, 41.33], [-3.62, 0.18, 39.31], [-5.22, 2.43, 39.37], [-3.62, 2.43, 37.21], [-5.23, 0.18, 37.2], [-3.62, 0.18, 35.09], [-5.24, 2.43, 35.09], [-3.62, 2.43, 32.97], [-5.24, 0.18, 32.97], [-3.62, 0.18, 30.87], [-5.12, 2.44, 30.92], [-6.83, 6.93, 41.41], [-8.44, 4.68, 41.33], [-6.83, 4.68, 39.31], [-8.44, 6.93, 39.37], [-6.83, 6.93, 37.21], [-8.44, 4.68, 37.2], [-6.83, 4.68, 35.1], [-8.44, 6.93, 35.09], [-6.84, 6.93, 32.97], [-8.44, 4.69, 32.98], [-6.79, 4.7, 30.93], [-8.44, 6.9, 30.85], [-6.83, 2.43, 41.41], [-8.44, 0.18, 41.33], [-6.83, 0.18, 39.31], [-8.44, 2.43, 39.37], [-6.83, 2.43, 37.21], [-8.44, 0.18, 37.2], [-6.83, 0.19, 35.11], [-8.44, 2.44, 35.08], [-6.84, 2.45, 32.95], [-8.44, 0.19, 33.01], [-6.93, 0.2, 30.96], [-8.44, 2.45, 30.83], [-0.4, 6.93, 41.41], [-2.01, 4.68, 41.33], [-0.4, 4.68, 39.31], [-2.01, 6.93, 39.37], [-0.4, 6.93, 37.21], [-2.01, 4.68, 37.2], [-0.41, 4.68, 35.1], [-2.01, 6.93, 35.09], [-0.4, 6.93, 32.97], [-2.03, 4.68, 32.96], [-0.45, 4.7, 30.93], [-2.12, 6.93, 30.81], [-0.4, 2.43, 41.41], [-2.01, 0.18, 41.33], [-0.4, 0.18, 39.31], [-2.01, 2.43, 39.37], [-0.4, 2.43, 37.21], [-2.01, 0.18, 37.2], [-0.41, 0.19, 35.11], [-2.0, 2.43, 35.09], [-0.39, 2.45, 32.95], [-2.0, 0.18, 32.97], [-0.3, 0.2, 30.97], [-2.12, 2.43, 30.92]], "largest_force_eV_per_A": 0.062}, "notes_on_the_results": {"warnings": ["Ca₂Ge's bare levels, and so the dipole, are those of its partly filled plane, and may be far from a real surface's. So may the line-up, where the crystals hardly bond.", "The joined cell has rearranged, moving an atom of Ca in Ca₂Ge by 2.3 Å, and another search could end elsewhere."]}, "run_times": ["structure search with the learned potential PET-MAD and D3 (144 atoms): 236 s on 16 vCPUs (AMD EPYC).", "r²SCAN+rVV10 potentials and edges of a bulk crystal in our DFT code (12 atoms): 6 s on 16 vCPUs (AMD EPYC).", "HSE06 band edges of a bulk crystal in our DFT code (12 atoms): 10 s on 16 vCPUs (AMD EPYC).", "r²SCAN+rVV10 relaxation of a slab in our DFT code, 3 runs (72 to 144 atoms): 145 to 948 s each on 16 vCPUs (Intel Xeon).", "r²SCAN+rVV10 single point of a slab in our DFT code (144 atoms): 321 s on 60 vCPUs (AMD EPYC).", "r²SCAN+rVV10 single point of a slab in our DFT code, 2 runs (72 atoms): 105 to 213 s each on 16 vCPUs (Intel Xeon)."]}